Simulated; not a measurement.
{"formula": "Cs2PoBr4Cl2", "space_group": "I4/mmm", "property": "band gap", "method": {"name": "HSE06, without phonons or spin–orbit coupling, but for the values that name the coupling", "program": "dft", "known_error": "We have no test against measurement on compounds of Po or At, and in our tests on 56 of Tl, Pb or Bi, HSE06 without spin–orbit coupling missed the measured gap by 0.5 eV on average, and was usually too wide."}, "notes": ["The change that spin–orbit coupling makes to the gap is from HSE06 made self-consistent with it.", "In our tests on 16 gaps under 4 eV, HSE06 with the coupling was 0.2 eV narrower than measured on average, and it can be 1 eV narrower in an ionic crystal.", "Coordinates of k are in the reciprocal axes of the conventional cell.", "The remaining notes are on the crystal's structure and ground state.", "Nearly all the compounds of Po from which the hull is built are copies of like elements' compounds, so a missing competing phase is likelier than usual."], "values": {"band_gap_eV": 3.3, "gap_type": "indirect", "valence_top_at": "zone-boundary point k = (0.5, 0.5, 0.5)", "conduction_bottom_at": "zone-boundary point k = (0.5, 0, 0.5)", "least_direct_gap_eV": 3.65, "least_direct_gap_at": "zone-boundary point k = (0.5, 0, 0.5)", "band_gap_with_spin_orbit_eV": 2.42, "least_direct_gap_with_spin_orbit_eV": 2.78}, "structure": {"cell": {"a": 7.653, "c": 10.761}, "sites": [["Cs", "4d", 0, 0.5, 0.25], ["Po", "2a", 0, 0, 0], ["Br", "8h", 0.2554, 0.2554, 0], ["Cl", "4e", 0, 0, 0.2429]], "relaxed_in": "r²SCAN+rVV10", "starting_structure": "a guess, made by putting other elements into another crystal's structure, with its cell estimated from like compounds, by learned potentials and a fit to DFT's volumes"}, "ground_state": {"method": "r²SCAN+rVV10", "program": "dft", "energy_above_hull_meV_per_atom": 4, "band_gap_eV": 2.86, "band_gap_with_spin_orbit_eV": 2.05, "magnetic_order": "none"}, "run_times": {"this_property": ["HSE06 single point with band energies, 2 runs (9 atoms): 17 s (16 k-points, bands at 2 k-points) and 21 s (3×3×3 k-mesh, bands at 4 k-points) on 16 vCPUs (Intel Xeon).", "HSE06+SOC single point with band energies (9 atoms, 16 k-points, bands at 2 k-points): 2.2 min on 16 vCPUs (Intel Xeon).", "Together these used 45 vCPU-minutes."]}}